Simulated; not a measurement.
{"formula": "CuAl3Se5", "space_group": "P1", "property": "elastic stiffness", "method": {"name": "r²SCAN, from the stresses under strains of about 1% with the atoms relaxed, at 0 K", "program": "dft", "known_error": "In our tests of r²SCAN on semiconductors and insulators without moments, the bulk modulus was typically 6% from the measured one (167 crystals), and the shear modulus 4%, mostly too high (57)."}, "notes": ["The constants are the independent ones, in Voigt's notation, with x along a and y in the plane of a and b.", "The first three moduli are a polycrystal's, as Hill's means of Reuss's and Voigt's bounds, and they give the sound speeds and the Debye temperature. The hydrostatic bulk modulus is a single crystal's, in the limit of zero pressure. The minimum conductivity is Cahill's estimate of what vibrations alone would carry in the same solid fully disordered, at high temperature, and isn't the crystal's.", "An elastically stable crystal can still have unstable vibrations.", "The remaining notes are on the crystal's structure and ground state.", "r²SCAN puts Cu's and Ag's filled d levels too high, so such a compound's gap is typically 0.6 to 1.1 eV too narrow, and can close."], "values": {"bulk_modulus_GPa": 45.6, "shear_modulus_GPa": 27.6, "young_modulus_GPa": 68.8, "poisson_ratio": 0.25, "elastically_stable": true, "elastic_constants_GPa": {"C11": 66.4, "C12": 35.0, "C13": 32.6, "C22": 87.1, "C23": 21.3, "C33": 80.6, "C44": 23.7, "C55": 36.3, "C66": 39.7, "C14": -3.1, "C15": 0.6, "C16": 0.4, "C24": 8.7, "C25": -0.6, "C26": 0.2, "C34": -9.6, "C35": 0.8, "C36": 0.3, "C45": 0.1, "C46": -0.8, "C56": -2.0}, "density_g_per_cm3": 4.25, "hydrostatic_bulk_modulus_GPa": 45.5, "bulk_modulus_bounds_GPa": [45.5, 45.8], "shear_modulus_bounds_GPa": [25.5, 29.6], "universal_anisotropy_index": 0.82, "bulk_over_shear_modulus": 1.66, "young_moduli_along_x_y_z_GPa": [44.3, 63.1, 60.9], "linear_compressibilities_along_x_y_z_per_TPa": [8.13, 6.13, 7.73], "longitudinal_sound_speed_km_per_s": 4.4, "transverse_sound_speed_km_per_s": 2.55, "mean_sound_speed_km_per_s": 2.83, "debye_temperature_K": 294, "minimum_lattice_thermal_conductivity_W_per_m_K": 0.65}, "structure": {"cell": {"a": 5.534, "b": 6.728, "c": 6.799, "alpha": 79.7, "beta": 65.99, "gamma": 65.78}, "sites": [["Cu", "1a", 0, 0, 0], ["Al", "1a", 0.2342, 0.2025, 0.4084], ["Al", "1a", 0.6225, 0.5901, 0.1995], ["Al", "1a", 0.7956, 0.8021, 0.6193], ["Se", "1a", 0.1613, 0.9018, 0.3084], ["Se", "1a", 0.3631, 0.1087, 0.713], ["Se", "1a", 0.5522, 0.3072, 0.0952], ["Se", "1a", 0.7592, 0.4923, 0.5127], ["Se", "1a", 0.97, 0.6861, 0.9027]], "relaxed_in": "r²SCAN", "starting_structure": "a guess, made by putting other elements into another crystal's structure, and relaxing or resizing it with learned potentials"}, "ground_state": {"method": "r²SCAN", "program": "dft", "energy_above_hull_meV_per_atom": 2, "magnetic_order": "none"}, "run_times": {"this_property": ["r²SCAN relaxation in a fixed cell for the elastic constants, 13 runs (9 atoms, 120 k-points): from 21 s (3 steps) to 39 s (4 steps) on 16 vCPUs (AMD EPYC), summing to 6.5 min."]}}